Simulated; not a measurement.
{"formula": "RbSi3BO8", "space_group": "C2", "property": "orbital make-up of the electronic states", "method": {"name": "r²SCAN, with Löwdin's projections of the states", "program": "our DFT code", "known_error": "In our tests on 61 crystals, our DFT code and VASP agreed within 0.05 eV on a centre and 1 point on a share nine times in ten, but another choice of orbitals often changes a share by 10 to 60% of itself, and typically moves a centre by 0.1 eV, or by 0.3 for an early metal's d and 0.7 for a metal's p."}, "notes": ["Our DFT code projects the states on free atoms' orbitals, made orthogonal by Löwdin's method, and our own script averages over energy, so counts and shares are approximate.", "A shell's centre is the mean energy of the middle 80% of its filled states, over all its element's atoms, and its marks are the means around their 10% and 90% points. Its count includes its share of the bonds, so a formally empty shell has one too.", "What a shell has below the lowest energy that is counted, as in the 2s bands of N, O and F, is left out, so its count can be short.", "Energies are from the valence-band top, and states are counted down to −12 eV, or −17 for Rb 4p. A shell may have gaps between its marks, so its centre is a mean and needn't be a level. Weight in a distant band can pull a mark far out, and the centre too.", "The shares of the highest filled and the lowest empty state are means over any states that are degenerate with them. Those within 0.3 eV can differ, since a flatter band nearby can outweigh that state.", "These states are calculated without spin–orbit coupling, which would split Rb 4p.", "The remaining notes are on the crystal's structure and ground state.", "The gap in r²SCAN is typically 20 to 30% too narrow, by our tests."], "caution": "Some of these results are doubtful; see the notes after them.", "structure": {"cell": {"a": 8.672, "b": 12.394, "c": 6.905, "beta": 115.72}, "sites": [["Rb", "4c", 0.1882, 0, 0.8412], ["Si", "4c", 0.0085, 0.3219, 0.2342], ["Si", "4c", 0.0215, 0.7145, 0.2322], ["Si", "4c", 0.2305, 0.1278, 0.3432], ["B", "4c", 0.238, 0.8924, 0.3468], ["O", "2a", 0, 0.3587, 0], ["O", "2a", 0, 0.6737, 0], ["O", "4c", 0.0485, 0.1915, 0.2619], ["O", "4c", 0.0716, 0.8381, 0.2874], ["O", "4c", 0.1607, 0.6897, 0.7638], ["O", "4c", 0.1607, 0.3887, 0.4188], ["O", "4c", 0.1677, 0.6345, 0.3976], ["O", "4c", 0.1761, 0.3425, 0.7722], ["O", "4c", 0.1923, 0.0051, 0.2716]], "relaxed_in": "r²SCAN", "starting_structure": "a guess, made by putting other elements into another crystal's structure, and relaxing or resizing it with learned potentials"}, "values": {"filled_shells": {"Rb 4p": {"electrons_per_atom": 6.0, "centre_eV": -8.24, "lower_mark_eV": -8.4, "upper_mark_eV": -7.9}, "Si 3p": {"electrons_per_atom": 0.9, "centre_eV": -5.03, "lower_mark_eV": -7.6, "upper_mark_eV": -2.0}, "B 2p": {"electrons_per_atom": 1.1, "centre_eV": -5.55, "lower_mark_eV": -7.5, "upper_mark_eV": -3.5}, "O 2p": {"electrons_per_atom": 5.1, "centre_eV": -3.08, "lower_mark_eV": -7.2, "upper_mark_eV": -0.7}}, "shares_within_0.3_eV_of_the_valence_band_top_percent": {"O 2p": 98, "Si 3p": 1, "the rest": 2}, "shares_within_0.3_eV_of_the_conduction_band_bottom_percent": {"O 2p": 3, "Si 3p": 1, "the rest": 96}, "shares_of_the_highest_filled_state_percent": {"O 2p": 98, "the rest": 1}, "shares_of_the_lowest_empty_state_percent": {"O 2p": 1, "the rest": 98}}, "ground_state": {"method": "r²SCAN", "program": "our DFT code", "energy_above_hull_meV_per_atom": 1, "magnetic_order": "none"}, "notes_on_the_results": {"notes": ["The highest energy at which Rb 4p holds most of the states is −8.13 eV, with no empty range between that and the next filled states.", "The rest of the states lies in shells that aren't named, such as most elements' outer s, or in no orbital, as between the atoms. At the conduction-band bottom it is so large that the named shells are a poor description. Most metals' empty p shells aren't projected on, so their neighbours' counts and shares take in part of that weight."]}, "run_times": {"this_property": ["Our DFT code, r²SCAN single point with density of states (26 atoms, 4×4×4 k-mesh, 9×9×9 k-mesh for the density of states): 1.9 min on 16 vCPUs (Intel Xeon)."]}}